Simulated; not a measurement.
{"material": "Pmmn Ag₃Sn(100) on P6₃/mmc MoTe₂(0001)", "family": "metals on semiconductors and insulators", "design": {"substrate": "MoTe2", "film": "Ag3Sn", "fit": 1}, "method": "One abrupt interface between two stoichiometric slabs in vacuum, at 0 K, with the film strained to the substrate. Indices are on the axes of each space group's standard setting. Each crystal was relaxed beforehand in r²SCAN+rVV10 in VASP. The learned potential PET-MAD ranked its faces and endings, and with D3 chose the arrangement, and but for magnetic metals and some other magnets set the film's thinning and inner displacements and each slab's far face, which DFT holds as they are. r²SCAN+rVV10 in our DFT code (PAW, 480 eV, dipole correction) relaxed up to 6 Å on each side of the interface, and the same atoms of each slab alone, for up to three pairs of endings. The values are those of the pair with the highest work of separation less the cost of its two cuts, which is the potential's less what the bare slabs gain in DFT. Band edges are those of the unstrained bulk crystals in HSE06, plus any spin–orbit shift from r²SCAN in VASP, lined up by the atoms' potentials in each slab's middle, and followed to the interface along any field there.", "check_against_measurements": {"summary": "The barriers were compared with published measurements on 249 pairs, whatever face was measured and with a pair's two barriers related by its measured gap, and were 0.45 eV off for electrons and 0.53 for holes (root mean square), with the largest misses on wide gaps. Their differences between two substrates under one metal beat predicting none, though for electrons only narrowly without the gaps of over 5 eV, but those between two metals on one substrate didn't: they were 0.44 eV off against 0.38, though 70% of those measured at 0.2 eV or more had the right sign. The works were compared with those of 62 pairs, mostly from liquid drops on ceramics or glass and then raised by 28% (the median by which the solid metals' calculated surface energies exceed their liquids' measured surface tensions), and were 0.76 J/m² too high on average, most of all on nitrides, SiC and diamond, and their differences were worse than predicting none (1.04 against 0.54 J/m²). The dipole is unchecked. Where two metals' barriers were calculated to differ by 0.65 eV or more, the measured difference was typically a third of that, so a ranking of metals is the calculation's, and may not hold in real contacts. The 25 electron barriers that were calculated at 0.6 eV or less, with 1.5 eV or more for holes, were 0.5 eV too low on average. About a fifth of the library was added after this comparison: most of its magnets, ordered alloys and semimetals, every crystal of over 24 atoms, and those with Pr, Nd or a noble gas. Eleven electron barriers with those metals, seven of them Cr's, were then 0.77 eV off, or 0.43 without Cr on BN, which was 2.2 eV too low. Three more were stopped unfinished.", "properties": {"electron barrier": {"bar": "missed, with an error in a change of substrate of 0.63 eV, against a bar of 0.40 and 1.31 for predicting no change", "least_change_taken_as_resolved": "0.65 eV"}, "hole barrier": {"bar": "missed, with an error in a change of substrate of 0.80 eV, against a bar of 0.40 and 1.71 for predicting no change", "least_change_taken_as_resolved": "0.8 eV"}}, "failed": {"a barrier's change between two metals on one substrate": "an error of 0.44 eV, against a bar of 0.40 and 0.38 for predicting no change", "work of separation": "an error in a change of 1.04 J/m², against a bar of 0.45 and 0.54 for predicting no change"}}, "warnings": ["Nothing tests how far the two crystals would react in time, or whether this interface could be grown. Other faces, endings or oxygen contents can give very different values."], "caution": "Some of these results are doubtful; see the notes after them.", "substrate": {"formula": "MoTe2", "space_group": "P6_3/mmc", "lattice_lengths_A": [3.546, 3.546, 14.239], "face": "(0001)", "cells_in_the_ending": 1, "outer_planes_before_relaxing": "Te, Mo at 1.8 Å", "on_the_relaxed_bare_face": "each element's outermost atom lies at a depth of 0.0 Å for Te and 1.8 Å for Mo", "hse06_gap_eV": 1.21, "r2scan_rvv10_gap_without_spin_orbit_coupling_eV": 0.9, "spin_orbit_coupling_included": true, "bare_ionisation_energy_eV": 5.14, "bare_electron_affinity_eV": 3.93}, "film": {"formula": "Ag3Sn", "space_group": "Pmmn", "lattice_lengths_A": [4.764, 6.022, 5.165], "face": "(100)", "cells_in_the_ending": 1, "outer_planes_before_relaxing": "Ag₃Sn, Ag₃Sn at 2.4 Å", "on_the_relaxed_bare_face": "each element's outermost atom lies at a depth of 0.0 Å for Sn and 0.2 Å for Ag", "note": "The lattice lengths are the unstrained crystal's, and the bare levels the strained film's.", "bare_work_function_eV": 4.48}, "fit": "2 cells of Ag₃Sn(100) on 6 of MoTe₂(0001), with [010] along [1-100], in 65.3 Å² and 112 atoms; the film is strained by +3.0% and +2.0% in the plane and −2.3% along its normal", "values": {"electron_barrier_eV": 0.25, "hole_barrier_eV": 0.96, "work_of_separation_J_per_m2": 0.57, "shortest_distance_across_A": 3.0, "interface_dipole_eV": 0.3}, "standard_errors": {}, "definitions": {"electron_barrier_eV": "The substrate's conduction edge less the Fermi level.", "hole_barrier_eV": "The Fermi level less the substrate's valence edge.", "work_of_separation_J_per_m2": "The energy to part the interface into two relaxed slabs, with the film still strained.", "shortest_distance_across_A": "The shortest distance between an atom of the substrate and one of the film.", "interface_dipole_eV": "How far joining raises the film's levels against the substrate's, from where a common vacuum level puts them."}, "search": ["the learned potential PET-MAD, with D3's dispersion, relaxed 32 placings, and has a work of separation of 0.76 J/m² for this one", "MoTe₂ ends, before relaxing and in one cell of its face, in Te, Mo at 1.8 Å", "Ag₃Sn ends, before relaxing and in one cell of its face, in Ag₃Sn, Ag₃Sn at 2.4 Å"], "other_endings": [], "bonding": "shortest distance across 3.00 Å (Ag–Te, the film's atom first); contacts within 1.17 times their covalent radii and 0.7 Å of both atoms' shortest: Ag–Te 6.1 per nm² at 3.00–3.02 Å", "structure": {"cell_A": [[0.0, 6.142, 0.0], [-10.637, 0.0, 0.0], [0.0, 0.0, 50.4]], "symbols": "Te Mo Te Te Mo Te Te Mo Te Te Mo Te Te Mo Te Te Mo Te Te Mo Te Te Mo Te Te Mo Te Te Mo Te Te Mo Te Te Mo Te Te Mo Te Te Mo Te Te Mo Te Te Mo Te Te Mo Te Te Mo Te Te Mo Te Te Mo Te Te Mo Te Te Mo Te Te Mo Te Te Mo Te Ag Ag Ag Sn Ag Ag Ag Sn Ag Ag Ag Sn Ag Ag Ag Sn Ag Ag Ag Sn Ag Ag Ag Sn Ag Ag Ag Sn Ag Ag Ag Sn Ag Ag Ag Sn Ag Ag Ag Sn", "substrate_atoms": 72, "positions_from_the_learned_potential_A": [[-5.32, 1.02, 6.57], [-7.1, 2.05, 8.36], [-5.32, 1.02, 10.15], [-7.09, 2.05, 13.63], [-5.32, 1.02, 15.43], [-7.09, 2.05, 17.22], [-5.32, 1.02, 20.75], [-7.09, 2.05, 22.55], [-5.32, 1.02, 24.34], [-7.07, 2.04, 27.82], [-5.3, 1.0, 29.62], [-7.05, 2.03, 31.42], [-7.1, 4.09, 6.57], [-8.87, 5.12, 8.36], [-7.1, 4.09, 10.15], [-8.86, 5.12, 13.63], [-7.09, 4.09, 15.43], [-8.86, 5.12, 17.22], [-7.09, 4.09, 20.75], [-8.86, 5.12, 22.55], [-7.09, 4.09, 24.34], [-8.84, 5.11, 27.84], [-7.06, 4.08, 29.63], [-8.83, 5.12, 31.4], [-1.78, 1.02, 6.57], [-3.55, 2.05, 8.36], [-1.78, 1.02, 10.15], [-3.55, 2.05, 13.63], [-1.77, 1.02, 15.43], [-3.55, 2.05, 17.22], [-1.77, 1.02, 20.75], [-3.55, 2.05, 22.55], [-1.77, 1.02, 24.34], [-3.52, 2.03, 27.83], [-1.74, 1.0, 29.61], [-3.51, 2.0, 31.4], [-3.55, 4.09, 6.57], [-5.33, 5.12, 8.36], [-3.55, 4.09, 10.15], [-5.32, 5.12, 13.63], [-3.55, 4.09, 15.43], [-5.32, 5.12, 17.22], [-3.55, 4.09, 20.75], [-5.32, 5.12, 22.55], [-3.55, 4.09, 24.34], [-5.29, 5.09, 27.83], [-3.52, 4.08, 29.65], [-5.3, 5.11, 31.42], [-8.87, 1.02, 6.57], [-0.01, 2.05, 8.36], [-8.87, 1.02, 10.15], [0.0, 2.05, 13.63], [-8.86, 1.02, 15.43], [0.0, 2.05, 17.22], [-8.86, 1.02, 20.75], [0.0, 2.05, 22.55], [-8.86, 1.02, 24.34], [-10.61, 2.04, 27.82], [-8.84, 1.03, 29.62], [-10.62, 2.03, 31.41], [-0.0, 4.09, 6.57], [-1.78, 5.12, 8.36], [-0.01, 4.09, 10.15], [-1.77, 5.12, 13.63], [0.0, 4.09, 15.43], [-1.77, 5.12, 17.22], [0.0, 4.09, 20.75], [-1.77, 5.12, 22.55], [0.0, 4.09, 24.34], [-1.75, 5.09, 27.83], [-10.61, 4.08, 29.63], [-1.73, 5.11, 31.43], [-8.92, 0.47, 43.57], [-0.87, 2.05, 43.57], [-0.87, 5.03, 43.56], [-8.89, 3.55, 43.83], [-1.8, 3.54, 41.28], [-9.74, 2.06, 41.29], [-9.73, 5.03, 41.29], [-1.73, 0.47, 41.3], [-8.89, 0.47, 38.96], [-0.86, 2.01, 38.96], [-0.86, 5.07, 38.96], [-8.88, 3.54, 38.96], [-1.71, 3.53, 36.65], [-9.75, 1.99, 36.66], [-9.76, 5.05, 36.64], [-1.76, 0.47, 36.6], [-8.91, 0.45, 34.33], [-0.84, 2.01, 34.3], [-0.88, 5.09, 34.3], [-8.86, 3.52, 34.33], [-3.61, 0.47, 43.57], [-6.19, 2.05, 43.57], [-6.19, 5.03, 43.56], [-3.57, 3.55, 43.83], [-7.12, 3.54, 41.28], [-4.42, 2.06, 41.29], [-4.42, 5.03, 41.29], [-7.05, 0.47, 41.3], [-3.57, 0.47, 38.96], [-6.18, 2.01, 38.96], [-6.18, 5.07, 38.96], [-3.56, 3.54, 38.96], [-7.04, 3.56, 36.64], [-4.45, 2.02, 36.65], [-4.44, 5.09, 36.67], [-7.08, 0.48, 36.6], [-3.59, 0.48, 34.32], [-6.19, 2.02, 34.3], [-6.16, 5.11, 34.31], [-3.54, 3.55, 34.37]], "relaxed_positions_A": [[-5.32, 1.02, 6.57], [-7.1, 2.05, 8.36], [-5.32, 1.02, 10.15], [-7.09, 2.05, 13.63], [-5.32, 1.02, 15.43], [-7.09, 2.05, 17.22], [-5.32, 1.02, 20.75], [-7.09, 2.05, 22.55], [-5.32, 1.02, 24.34], [-7.07, 2.04, 27.82], [-5.3, 1.0, 29.61], [-7.05, 2.03, 31.41], [-7.1, 4.09, 6.57], [-8.87, 5.12, 8.36], [-7.1, 4.09, 10.15], [-8.86, 5.12, 13.63], [-7.09, 4.09, 15.43], [-8.86, 5.12, 17.22], [-7.09, 4.09, 20.75], [-8.86, 5.12, 22.55], [-7.09, 4.09, 24.34], [-8.84, 5.11, 27.83], [-7.07, 4.08, 29.62], [-8.84, 5.12, 31.4], [-1.78, 1.02, 6.57], [-3.55, 2.05, 8.36], [-1.78, 1.02, 10.15], [-3.55, 2.05, 13.63], [-1.77, 1.02, 15.43], [-3.55, 2.05, 17.22], [-1.77, 1.02, 20.75], [-3.55, 2.05, 22.55], [-1.77, 1.02, 24.34], [-3.52, 2.04, 27.83], [-1.74, 1.0, 29.6], [-3.52, 2.0, 31.39], [-3.55, 4.09, 6.57], [-5.33, 5.12, 8.36], [-3.55, 4.09, 10.15], [-5.32, 5.12, 13.63], [-3.55, 4.09, 15.43], [-5.32, 5.12, 17.22], [-3.55, 4.09, 20.75], [-5.32, 5.12, 22.55], [-3.55, 4.09, 24.34], [-5.29, 5.09, 27.82], [-3.52, 4.09, 29.63], [-5.32, 5.11, 31.41], [-8.87, 1.02, 6.57], [-0.01, 2.05, 8.36], [-8.87, 1.02, 10.15], [0.0, 2.05, 13.63], [-8.86, 1.02, 15.43], [0.0, 2.05, 17.22], [-8.86, 1.02, 20.75], [0.0, 2.05, 22.55], [-8.86, 1.02, 24.34], [-10.61, 2.04, 27.82], [-8.84, 1.03, 29.62], [-10.64, 2.03, 31.4], [-0.0, 4.09, 6.57], [-1.78, 5.12, 8.36], [-0.01, 4.09, 10.15], [-1.77, 5.12, 13.63], [0.0, 4.09, 15.43], [-1.77, 5.12, 17.22], [0.0, 4.09, 20.75], [-1.77, 5.12, 22.55], [0.0, 4.09, 24.34], [-1.75, 5.09, 27.82], [-10.62, 4.08, 29.62], [-1.73, 5.11, 31.42], [-8.92, 0.48, 43.6], [-0.86, 2.05, 43.6], [-0.86, 5.04, 43.59], [-8.89, 3.55, 43.86], [-1.79, 3.54, 41.31], [-9.73, 2.06, 41.32], [-9.73, 5.03, 41.32], [-1.73, 0.48, 41.33], [-8.88, 0.47, 38.99], [-0.86, 2.01, 38.99], [-0.86, 5.07, 38.99], [-8.87, 3.54, 38.99], [-1.71, 3.54, 36.67], [-9.77, 2.0, 36.68], [-9.77, 5.07, 36.67], [-1.75, 0.47, 36.6], [-8.94, 0.46, 34.36], [-0.85, 2.04, 34.3], [-0.87, 5.07, 34.29], [-8.85, 3.55, 34.36], [-3.6, 0.48, 43.6], [-6.18, 2.05, 43.6], [-6.18, 5.04, 43.59], [-3.57, 3.55, 43.86], [-7.11, 3.54, 41.31], [-4.42, 2.06, 41.32], [-4.41, 5.03, 41.32], [-7.05, 0.48, 41.33], [-3.56, 0.47, 38.99], [-6.17, 2.01, 38.99], [-6.17, 5.07, 38.99], [-3.55, 3.54, 38.99], [-7.02, 3.55, 36.65], [-4.46, 2.01, 36.67], [-4.45, 5.09, 36.69], [-7.07, 0.48, 36.61], [-3.61, 0.46, 34.35], [-6.18, 2.05, 34.29], [-6.17, 5.09, 34.3], [-3.53, 3.53, 34.4]], "largest_force_eV_per_A": 0.018}, "notes_on_the_results": {"known_limit": "Against measurements of liquid metals on crystals with a gap, this method's works of separation did worse than predicting no change. They are those of ideal, clean faces, and can be many times the measured ones, above all on diamond, SiC and nitrides. "}, "run_times": ["structure search with the learned potential PET-MAD and D3 (112 atoms): 117 s on 16 vCPUs (AMD EPYC).", "r²SCAN+rVV10 potentials and edges of a bulk crystal in our DFT code (6 atoms): 4 s on 16 vCPUs (AMD EPYC).", "HSE06 band edges of a bulk crystal in our DFT code (6 atoms): 31 s on 16 vCPUs (Intel Xeon).", "r²SCAN+rVV10 relaxation of a slab in our DFT code, 3 runs (40 to 112 atoms): 44 to 327 s each on 16 vCPUs (AMD EPYC).", "r²SCAN+rVV10 single point of a slab in our DFT code, 3 runs (40 to 112 atoms): 45 to 313 s each on 16 vCPUs (AMD EPYC)."]}